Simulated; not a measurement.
{"material": "P-62m CaP(10-10) on F-43m GaN(110)", "family": "junctions of semiconductors and insulators", "design": {"substrate": "GaN F-43m", "film": "CaP", "fit": 1}, "method": "One abrupt interface between two stoichiometric slabs in vacuum, at 0 K, with the film strained to the substrate. Indices are on the axes of each space group's standard setting. Each crystal was relaxed beforehand in r²SCAN+rVV10 in VASP. The learned potential PET-MAD ranked its faces and endings, and with D3 chose the arrangement, and but for magnetic metals and some other magnets set the film's thinning and inner displacements and each slab's far face, which DFT holds as they are. r²SCAN+rVV10 in our DFT code (PAW, 480 eV, dipole correction) relaxed up to 6 Å on each side of the interface, and the same atoms of each slab alone, for up to three pairs of endings. The values are those of the pair with the highest work of separation less the cost of its two cuts, which is the potential's less what the bare slabs gain in DFT. Band edges are those of the unstrained bulk crystals in HSE06, plus any spin–orbit shift from r²SCAN in VASP, lined up by the atoms' potentials in each slab's middle, and followed to the interface along any field there.", "check_against_measurements": {"summary": "The valence offsets were compared with published measurements on 103 pairs, whatever face was measured, and the conduction offsets on 40, many of them derived from measured gaps. They were 0.91 and 0.93 eV off (root mean square). Half of the valence offsets were within 0.38 eV, but 19 missed by over 1 eV, and the worst by 3.9 eV. Sorted afterwards, those with a face that is said to be made neutral by a partly filled plane, or with a warning of a field, did no better than predicting no change, and those with a gap of over 6 eV were about 1.2 eV off. The work and the dipole are unchecked. About a fifth of the library was added after this comparison: most of its magnets, ordered alloys and semimetals, every crystal of over 24 atoms, and those with Pr, Nd or a noble gas.", "properties": {"valence offset": {"bar": "missed, with a mean error in a change of 0.92 eV, against a bar of 0.35 and 1.76 for predicting no change", "least_change_taken_as_resolved": "0.95 eV"}, "conduction offset": {"bar": "missed, with a mean error in a change of 0.70 eV, against a bar of 0.35 and 1.42 for predicting no change", "least_change_taken_as_resolved": "0.95 eV"}}}, "known_limit": "Our DFT code often warns that a k-mesh, which is shifted off Γ, lacks the crystal's symmetry. For 107 bulk crystals with that warning, the HSE06 gaps were within 0.1 eV of VASP's. Its effect on the slabs is untested.", "warnings": ["Nothing tests how far the two crystals would react in time, or whether this interface could be grown. Other faces, endings or oxygen contents can give very different values."], "caution": "Some of these results are doubtful; see the notes after them.", "substrate": {"formula": "GaN", "space_group": "F-43m", "lattice_lengths_A": [4.497, 4.497, 4.497], "face": "(110)", "cells_in_the_ending": 1, "outer_planes_before_relaxing": "GaN, GaN at 1.6 Å", "on_the_relaxed_bare_face": "each element's outermost atom lies at a depth of 0.0 Å for N and 0.2 Å for Ga", "hse06_gap_eV": 3.0, "r2scan_rvv10_gap_without_spin_orbit_coupling_eV": 2.14, "spin_orbit_coupling_included": true, "bare_ionisation_energy_eV": 6.66, "bare_electron_affinity_eV": 3.66}, "film": {"formula": "CaP", "space_group": "P-62m", "lattice_lengths_A": [7.626, 7.626, 5.704], "face": "(10-10)", "cells_in_the_ending": 1, "outer_planes_before_relaxing": "CaP₂, Ca at 0.3 Å, Ca₂P₂ at 2.4 Å", "on_the_relaxed_bare_face": "each element's outermost atom lies at a depth of 0.0 Å for Ca and 0.0 Å for P", "note": "The lattice lengths are the unstrained crystal's, and the bare levels the strained film's.", "hse06_gap_eV": 1.03, "r2scan_rvv10_gap_without_spin_orbit_coupling_eV": 0.59, "spin_orbit_coupling_included": false, "bare_ionisation_energy_eV": 3.2, "bare_electron_affinity_eV": 2.18}, "fit": "1 cell of CaP(10-10) on 3 of GaN(110), with [0001] along [1-1-2], in 42.9 Å² and 120 atoms; the film is strained by +2.1% and −3.5% in the plane and +0.3% along its normal", "values": {"valence_offset_eV": 1.17, "conduction_offset_eV": -0.81, "work_of_separation_J_per_m2": 1.92, "shortest_distance_across_A": 1.76, "interface_dipole_eV": -2.29, "alignment": "straddling (type I), with the lower conduction edge in CaP and the higher valence edge in CaP"}, "standard_errors": {}, "definitions": {"valence_offset_eV": "The film's valence edge less the substrate's.", "conduction_offset_eV": "The film's conduction edge less the substrate's.", "work_of_separation_J_per_m2": "The energy to part the interface into two relaxed slabs, with the film still strained.", "shortest_distance_across_A": "The shortest distance between an atom of the substrate and one of the film.", "interface_dipole_eV": "How far joining raises the film's levels against the substrate's, from where a common vacuum level puts them."}, "search": ["the learned potential PET-MAD, with D3's dispersion, relaxed 32 placings, and has a work of separation of 1.90 J/m² for this one", "GaN ends, before relaxing and in one cell of its face, in GaN, GaN at 1.6 Å", "CaP ends, before relaxing and in one cell of its face, in CaP₂, Ca at 0.3 Å, Ca₂P₂ at 2.4 Å"], "other_endings": [], "bonding": "shortest distance across 1.76 Å (P–N, the film's atom first); contacts within 1.17 times their covalent radii and 0.7 Å of both atoms' shortest: P–N 2.3 per nm² at 1.76 Å, Ca–N 4.7 per nm² at 2.23–2.28 Å, P–Ga 2.3 per nm² at 2.36 Å, Ca–Ga 2.3 per nm² at 2.92 Å", "structure": {"cell_A": [[3.18, 4.497, 0.0], [-6.359, 4.497, 0.0], [0.0, 0.0, 57.6]], "symbols": "Ga N Ga N Ga N Ga N Ga N Ga N Ga N Ga N Ga N Ga N Ga N Ga N Ga N Ga N Ga N Ga N Ga N Ga N Ga N Ga N Ga N Ga N Ga N Ga N Ga N Ga N Ga N Ga N Ga N Ga N Ga N Ga N Ga N Ga N Ga N Ga N Ca P P Ca Ca Ca P P Ca P P Ca Ca P P Ca Ca Ca P P Ca P P Ca Ca P P Ca Ca Ca P P Ca P P Ca Ca P P Ca Ca Ca P P Ca P P Ca", "substrate_atoms": 72, "positions_from_the_learned_potential_A": [[-1.59, 6.96, 7.2], [-3.18, 3.36, 6.97], [-3.18, 4.51, 8.52], [-1.59, 5.61, 8.56], [-1.59, 6.75, 10.18], [-3.18, 7.88, 10.15], [-3.18, 4.5, 11.74], [-1.59, 5.62, 11.74], [-1.59, 6.74, 13.33], [-3.18, 7.87, 13.33], [-0.0, 4.5, 14.92], [-1.59, 5.62, 14.92], [-1.59, 6.74, 16.51], [-3.18, 3.37, 16.51], [-3.18, 4.5, 18.1], [-1.59, 5.62, 18.1], [-1.59, 6.74, 19.69], [-3.18, 7.87, 19.7], [-3.19, 4.48, 21.29], [-1.6, 5.61, 21.28], [-1.58, 6.68, 22.92], [-3.13, 7.88, 22.9], [-3.21, 4.33, 24.64], [-1.56, 5.45, 24.44], [1.59, 2.47, 7.2], [-3.18, 7.86, 6.97], [0.0, 0.02, 8.52], [-4.77, 5.61, 8.56], [1.59, 2.26, 10.18], [0.0, 3.38, 10.15], [0.0, 0.0, 11.74], [-4.77, 5.62, 11.74], [1.59, 2.25, 13.33], [0.0, 3.37, 13.33], [-3.18, 4.5, 14.92], [-4.77, 5.62, 14.92], [1.59, 2.25, 16.51], [-3.18, 7.87, 16.51], [0.0, 0.0, 18.1], [-4.77, 5.62, 18.1], [-4.77, 6.75, 19.68], [0.0, 3.36, 19.67], [-6.35, 4.51, 21.28], [-4.76, 5.62, 21.28], [1.62, 2.29, 22.82], [-0.0, 3.33, 22.77], [-0.03, 0.1, 24.4], [-4.8, 5.81, 24.53], [-1.59, 2.47, 7.2], [0.0, 3.36, 6.97], [0.0, 4.51, 8.52], [1.59, 5.61, 8.56], [-1.59, 2.26, 10.18], [-3.18, 3.38, 10.15], [-0.0, 4.5, 11.74], [-1.59, 1.12, 11.74], [-1.59, 2.25, 13.33], [-3.18, 3.37, 13.33], [3.18, 4.5, 14.92], [1.59, 5.62, 14.92], [-1.59, 2.25, 16.51], [-0.0, 3.37, 16.51], [-0.0, 4.5, 18.1], [-1.59, 1.12, 18.1], [-1.59, 2.25, 19.67], [-3.18, 3.37, 19.69], [-0.01, 4.51, 21.22], [1.59, 5.61, 21.24], [-1.63, 2.27, 22.81], [-3.23, 3.38, 22.89], [0.07, 4.45, 24.31], [1.56, 5.64, 24.34], [-4.33, 4.34, 50.63], [-1.6, 4.42, 50.57], [-0.33, 6.23, 50.58], [1.08, 3.89, 50.42], [-2.15, 6.17, 48.38], [-1.62, 2.42, 48.44], [-5.07, 6.24, 48.53], [-3.19, 8.9, 48.52], [1.23, 3.78, 46.38], [-1.59, 4.38, 46.24], [-0.28, 6.25, 46.24], [-4.58, 4.52, 46.11], [-1.4, 2.27, 44.17], [-4.77, 6.62, 44.04], [-3.46, 8.5, 44.04], [-1.94, 6.02, 43.89], [1.04, 3.89, 41.83], [-4.77, 4.64, 41.83], [-1.9, 3.99, 41.83], [0.02, 6.63, 41.83], [-1.94, 6.02, 39.76], [-4.77, 6.62, 39.62], [-3.46, 8.49, 39.62], [-1.4, 2.27, 39.49], [-4.58, 4.52, 37.54], [-1.59, 4.38, 37.41], [-0.28, 6.25, 37.41], [1.24, 3.78, 37.27], [-2.14, 6.14, 35.2], [-1.59, 2.39, 35.2], [-5.08, 6.23, 35.2], [-3.16, 8.88, 35.2], [1.24, 3.78, 33.14], [-1.59, 4.38, 32.99], [-0.28, 6.25, 33.0], [-4.58, 4.52, 32.86], [-1.4, 2.27, 30.97], [-4.78, 6.61, 30.75], [-3.46, 8.51, 30.76], [-1.97, 6.04, 30.7], [0.94, 3.95, 28.71], [-4.76, 4.65, 28.49], [-1.9, 4.02, 28.67], [-0.02, 6.67, 28.7], [-1.81, 6.08, 26.56], [1.15, 2.4, 25.84], [-3.58, 8.2, 26.55], [-1.62, 2.25, 26.34]], "relaxed_positions_A": [[-1.59, 6.96, 7.2], [-3.18, 3.36, 6.97], [-3.18, 4.51, 8.52], [-1.59, 5.61, 8.56], [-1.59, 6.75, 10.18], [-3.18, 7.88, 10.15], [-3.18, 4.5, 11.74], [-1.59, 5.62, 11.74], [-1.59, 6.74, 13.33], [-3.18, 7.87, 13.33], [0.0, 4.5, 14.92], [-1.59, 5.62, 14.92], [-1.59, 6.74, 16.51], [-3.18, 3.37, 16.51], [-3.18, 4.5, 18.1], [-1.59, 5.62, 18.1], [-1.59, 6.75, 19.7], [-3.18, 7.88, 19.7], [-3.19, 4.49, 21.3], [-1.6, 5.62, 21.28], [-1.59, 6.69, 22.93], [-3.14, 7.89, 22.9], [-3.21, 4.33, 24.66], [-1.58, 5.48, 24.44], [1.59, 2.47, 7.2], [-3.18, 7.86, 6.97], [0.0, 0.02, 8.52], [-4.77, 5.61, 8.56], [1.59, 2.26, 10.18], [0.0, 3.38, 10.15], [0.0, 0.0, 11.74], [-4.77, 5.62, 11.74], [1.59, 2.25, 13.33], [0.0, 3.37, 13.33], [-3.18, 4.5, 14.92], [-4.77, 5.62, 14.92], [1.59, 2.25, 16.51], [-3.18, 7.87, 16.51], [0.0, 0.0, 18.1], [-4.77, 5.62, 18.1], [-4.77, 6.75, 19.68], [-0.0, 3.37, 19.67], [-6.35, 4.51, 21.28], [-4.76, 5.63, 21.29], [1.61, 2.29, 22.83], [-0.01, 3.34, 22.77], [-0.03, 0.11, 24.41], [-4.81, 5.81, 24.54], [-1.59, 2.47, 7.2], [0.0, 3.36, 6.97], [0.0, 4.51, 8.52], [1.59, 5.61, 8.56], [-1.59, 2.26, 10.18], [-3.18, 3.38, 10.15], [0.0, 4.5, 11.74], [-1.59, 1.12, 11.74], [-1.59, 2.25, 13.33], [-3.18, 3.37, 13.33], [3.18, 4.5, 14.92], [1.59, 5.62, 14.92], [-1.59, 2.25, 16.51], [0.0, 3.37, 16.51], [0.0, 4.5, 18.1], [-1.59, 1.12, 18.1], [-1.6, 2.25, 19.67], [-3.18, 3.38, 19.7], [-0.01, 4.51, 21.23], [1.58, 5.62, 21.25], [-1.64, 2.28, 22.82], [-3.23, 3.39, 22.89], [0.04, 4.48, 24.3], [1.55, 5.63, 24.35], [-4.31, 4.28, 50.67], [-1.58, 4.36, 50.61], [-0.31, 6.17, 50.61], [1.1, 3.83, 50.46], [-2.13, 6.11, 48.42], [-1.6, 2.36, 48.48], [-5.05, 6.18, 48.56], [-3.17, 8.84, 48.56], [1.25, 3.72, 46.42], [-1.57, 4.32, 46.28], [-0.26, 6.19, 46.28], [-4.56, 4.46, 46.15], [-1.38, 2.21, 44.2], [-4.75, 6.56, 44.07], [-3.44, 8.44, 44.07], [-1.92, 5.96, 43.93], [1.06, 3.83, 41.86], [-4.75, 4.58, 41.86], [-1.88, 3.93, 41.86], [0.04, 6.57, 41.86], [-1.92, 5.96, 39.8], [-4.75, 6.56, 39.65], [-3.44, 8.43, 39.66], [-1.38, 2.21, 39.52], [-4.56, 4.46, 37.58], [-1.57, 4.32, 37.45], [-0.26, 6.19, 37.45], [1.26, 3.72, 37.31], [-2.12, 6.08, 35.24], [-1.57, 2.33, 35.24], [-5.06, 6.17, 35.24], [-3.14, 8.82, 35.24], [1.26, 3.72, 33.17], [-1.57, 4.32, 33.03], [-0.26, 6.19, 33.03], [-4.56, 4.46, 32.9], [-1.37, 2.2, 31.01], [-4.75, 6.55, 30.78], [-3.44, 8.45, 30.81], [-1.94, 5.98, 30.71], [0.97, 3.87, 28.7], [-4.74, 4.57, 28.49], [-1.87, 3.94, 28.71], [0.02, 6.61, 28.73], [-1.82, 6.01, 26.6], [1.15, 2.4, 25.86], [-3.56, 8.18, 26.56], [-1.6, 2.22, 26.35]], "largest_force_eV_per_A": 0.051}, "notes_on_the_results": {"warnings": ["Alone, the slab of CaP has states deep in its gap, as a face that isn't fully reconstructed does. Its bare levels, the dipole and the work may therefore be far from a real surface's, and so may the line-up where the crystals hardly bond.", "The joined cell has next to no gap in r²SCAN, so the offsets depend on how the states there are filled."]}, "run_times": ["structure search with the learned potential PET-MAD and D3 (120 atoms): 241 s on 16 vCPUs (AMD EPYC).", "r²SCAN+rVV10 potentials and edges of a bulk crystal in our DFT code, 2 runs (2 to 12 atoms): 6 s each on 16 vCPUs (AMD EPYC).", "HSE06 band edges of a bulk crystal in our DFT code, 2 runs (2 to 12 atoms): 4 to 13 s each on 16 vCPUs (AMD EPYC).", "r²SCAN+rVV10 relaxation of a slab in our DFT code, 3 runs (48 to 120 atoms): 55 to 255 s each on 16 vCPUs (Intel Xeon).", "r²SCAN+rVV10 single point of a slab in our DFT code, 3 runs (48 to 120 atoms): 39 to 164 s each on 16 vCPUs (AMD EPYC, Intel Xeon)."]}